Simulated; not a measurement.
{"material": "R-3m B₁₃C₂(01-12) on I-42d MgGeP₂(100)", "family": "metals on semiconductors and insulators", "design": {"substrate": "MgGeP2", "film": "B13C2", "fit": 1}, "method": "One abrupt interface between two stoichiometric slabs in vacuum, at 0 K, with the film strained to the substrate. Indices are on the axes of each space group's standard setting. Each crystal was relaxed beforehand in r²SCAN+rVV10 in VASP. The learned potential PET-MAD ranked its faces and endings, and with D3 chose the arrangement, and but for magnetic metals and some other magnets set the film's thinning and inner displacements and each slab's far face, which DFT holds as they are. r²SCAN+rVV10 in our DFT code (PAW, 480 eV, dipole correction) relaxed up to 6 Å on each side of the interface, and the same atoms of each slab alone, for up to three pairs of endings. The values are those of the pair with the highest work of separation less the cost of its two cuts, which is the potential's less what the bare slabs gain in DFT. Band edges are those of the unstrained bulk crystals in HSE06, plus any spin–orbit shift from r²SCAN in VASP, lined up by the atoms' potentials in each slab's middle, and followed to the interface along any field there.", "check_against_measurements": {"summary": "The barriers were compared with published measurements on 249 pairs, whatever face was measured and with a pair's two barriers related by its measured gap, and were 0.45 eV off for electrons and 0.53 for holes (root mean square), with the largest misses on wide gaps. Their differences between two substrates under one metal beat predicting none, though for electrons only narrowly without the gaps of over 5 eV, but those between two metals on one substrate didn't: they were 0.44 eV off against 0.38, though 70% of those measured at 0.2 eV or more had the right sign. The works were compared with those of 62 pairs, mostly from liquid drops on ceramics or glass and then raised by 28% (the median by which the solid metals' calculated surface energies exceed their liquids' measured surface tensions), and were 0.76 J/m² too high on average, most of all on nitrides, SiC and diamond, and their differences were worse than predicting none (1.04 against 0.54 J/m²). The dipole is unchecked. Where two metals' barriers were calculated to differ by 0.65 eV or more, the measured difference was typically a third of that, so a ranking of metals is the calculation's, and may not hold in real contacts. The 25 electron barriers that were calculated at 0.6 eV or less, with 1.5 eV or more for holes, were 0.5 eV too low on average. About a fifth of the library was added after this comparison: most of its magnets, ordered alloys and semimetals, every crystal of over 24 atoms, and those with Pr, Nd or a noble gas. Eleven electron barriers with those metals, seven of them Cr's, were then 0.77 eV off, or 0.43 without Cr on BN, which was 2.2 eV too low. Three more were stopped unfinished.", "properties": {"electron barrier": {"bar": "missed, with an error in a change of substrate of 0.63 eV, against a bar of 0.40 and 1.31 for predicting no change", "least_change_taken_as_resolved": "0.65 eV"}, "hole barrier": {"bar": "missed, with an error in a change of substrate of 0.80 eV, against a bar of 0.40 and 1.71 for predicting no change", "least_change_taken_as_resolved": "0.8 eV"}}, "failed": {"a barrier's change between two metals on one substrate": "an error of 0.44 eV, against a bar of 0.40 and 0.38 for predicting no change", "work of separation": "an error in a change of 1.04 J/m², against a bar of 0.45 and 0.54 for predicting no change"}}, "warnings": ["Nothing tests how far the two crystals would react in time, or whether this interface could be grown. Other faces, endings or oxygen contents can give very different values."], "caution": "Some of these results are doubtful; see the notes after them.", "substrate": {"formula": "MgGeP2", "space_group": "I-42d", "lattice_lengths_A": [5.746, 5.746, 10.588], "face": "(100)", "cells_in_the_ending": 1, "outer_planes_before_relaxing": "P₂, Mg₂Ge₂ at 1.6 Å, P₃ at 3.0 Å (the cut goes through a plane of P₃, and leaves it partly filled, with P₂)", "on_the_relaxed_bare_face": "each element's outermost atom lies at a depth of 0.0 Å for P, 1.5 Å for Mg and 1.7 Å for Ge", "hse06_gap_eV": 2.09, "r2scan_rvv10_gap_without_spin_orbit_coupling_eV": 1.67, "spin_orbit_coupling_included": true, "bare_ionisation_energy_eV": 6.21, "bare_electron_affinity_eV": 4.12}, "film": {"formula": "B13C2", "space_group": "R-3m", "lattice_lengths_A": [5.644, 5.644, 12.078], "face": "(01-12)", "cells_in_the_ending": 1, "outer_planes_before_relaxing": "B₃, C at 0.6 Å, B₂ at 1.0 Å, B₃ at 1.5 Å", "on_the_relaxed_bare_face": "each element's outermost atom lies at a depth of 0.0 Å for B and 0.6 Å for C", "note": "The lattice lengths are the unstrained crystal's, and the bare levels the strained film's.", "bare_work_function_eV": 5.43}, "fit": "2 cells of B₁₃C₂(01-12) on 1 of MgGeP₂(100), with [2-1-10] along [010], in 60.8 Å² and 146 atoms; the film is strained by +2.2% and +1.8% in the plane and −1.6% along its normal", "values": {"electron_barrier_eV": 1.48, "hole_barrier_eV": 0.61, "work_of_separation_J_per_m2": 2.42, "shortest_distance_across_A": 1.89, "interface_dipole_eV": -0.17}, "standard_errors": {"work_of_separation_J_per_m2": 0.07, "electron_barrier_eV": 0.1, "hole_barrier_eV": 0.1, "interface_dipole_eV": 0.33, "shortest_distance_across_A": 0.01}, "definitions": {"electron_barrier_eV": "The substrate's conduction edge less the Fermi level.", "hole_barrier_eV": "The Fermi level less the substrate's valence edge.", "work_of_separation_J_per_m2": "The energy to part the interface into two relaxed slabs, with the film still strained.", "shortest_distance_across_A": "The shortest distance between an atom of the substrate and one of the film.", "interface_dipole_eV": "How far joining raises the film's levels against the substrate's, from where a common vacuum level puts them.", "standard_errors": "Rough allowances for tied endings, a field in a slab, charge in r²SCAN's bands or a semimetal's gap on the k-mesh. They aren't statistical, and leave out the method's own error."}, "search": ["the learned potential PET-MAD, with D3's dispersion, relaxed 96 placings of 6 pairs of endings, and has a work of separation of 2.69 J/m² for this one", "MgGeP₂ ends, before relaxing and in one cell of its face, in P₂, Mg₂Ge₂ at 1.6 Å, P₃ at 3.0 Å (the cut goes through a plane of P₃, and leaves it partly filled, with P₂)", "B₁₃C₂ ends, before relaxing and in one cell of its face, in B₃, C at 0.6 Å, B₂ at 1.0 Å, B₃ at 1.5 Å"], "other_endings": ["in the same DFT with MgGeP₂ ending in P₂, Mg₂Ge₂ at 1.4 Å, P₃ at 2.8 Å (the cut goes through a plane of P₄, and leaves it partly filled, with P₂), which ranks 0.02 J/m² behind: electron barrier 1.28 eV, hole barrier 0.80 eV, dipole +0.49 eV and work of separation 2.28 J/m², with a bare ionisation energy of 5.74 eV for MgGeP₂ and C–P nearest across (its joined cell's furthest atom, of B, moved 0.73 Å)", "in the same DFT with B₁₃C₂ ending in B₃, B₃ at 1.2 Å, C at 1.6 Å, B₂ at 2.1 Å, which ranks 0.27 J/m² behind: electron barrier 1.31 eV, hole barrier 0.77 eV, dipole −0.09 eV and work of separation 2.13 J/m², with a bare work function of 5.34 eV for B₁₃C₂ and B–P nearest across (its joined cell's furthest atom, of B, moved 1.53 Å; less sure, for states deep in a bare slab's gap, a rearranged joined cell and a rearranged bare slab)", "another pair of endings ties with the first, in this ranking or in the potential's alone, so its values could have come first"], "bonding": "shortest distance across 1.89 Å (C–P, the film's atom first); contacts within 1.17 times their covalent radii and 0.7 Å of both atoms' shortest: C–P 1.6 per nm² at 1.89 Å, B–P 8.2 per nm² at 1.89–2.13 Å, B–Ge 3.3 per nm² at 2.10–2.14 Å, C–Mg 1.6 per nm² at 2.23 Å, B–Mg 1.6 per nm² at 2.44 Å", "structure": {"cell_A": [[5.746, 0.0, 0.0], [0.0, 10.588, 0.0], [0.0, 0.0, 44.8]], "symbols": "P P Mg Mg Ge Ge P P P P Mg Mg Ge Ge P P P P Mg Mg Ge Ge P P P P Mg Mg Ge Ge P P P P Mg Mg Ge Ge P P P P Mg Mg Ge Ge P P P P Mg Mg Ge Ge P P B B B C B B B B B B B C B B B B B B C B B B B B B B C B B B B B B C B B B B B B B C B B B B B B C B B B B B B B C B B B B B B C B B B B B B B C B B B B B B C B B B B B B B C B B B", "substrate_atoms": 56, "positions_from_the_learned_potential_A": [[0.77, 8.49, 7.02], [5.0, 6.99, 7.23], [0.28, 10.15, 8.78], [2.77, 7.8, 8.44], [5.51, 5.59, 8.9], [2.41, 3.18, 8.71], [4.33, 3.84, 9.83], [1.69, 1.32, 9.98], [1.37, 6.55, 10.23], [4.22, 9.19, 10.23], [2.97, 5.18, 11.58], [0.04, 2.58, 11.51], [2.89, 10.59, 11.53], [0.01, 7.94, 11.54], [1.44, 9.26, 12.8], [4.48, 6.62, 12.98], [4.14, 1.32, 12.98], [1.44, 3.97, 13.15], [5.75, 0.0, 14.41], [2.87, 7.94, 14.41], [5.75, 5.29, 14.41], [2.87, 2.65, 14.41], [4.31, 3.97, 15.68], [1.61, 1.32, 15.85], [1.26, 6.62, 15.85], [4.31, 9.26, 16.02], [2.87, 5.29, 17.29], [5.75, 2.65, 17.29], [2.87, 0.0, 17.29], [5.75, 7.94, 17.29], [1.44, 9.26, 18.55], [4.48, 6.62, 18.72], [4.14, 1.32, 18.72], [1.44, 3.97, 18.9], [5.75, 0.0, 20.16], [2.87, 7.94, 20.16], [5.75, 5.29, 20.16], [2.87, 2.65, 20.16], [4.31, 3.97, 21.42], [1.61, 1.32, 21.6], [1.26, 6.62, 21.6], [4.29, 9.29, 21.74], [2.69, 5.1, 23.14], [5.65, 2.54, 23.04], [2.85, 0.0, 23.03], [0.01, 7.99, 22.99], [1.28, 9.47, 24.29], [4.46, 6.58, 24.28], [4.08, 1.27, 24.55], [1.16, 3.67, 24.9], [0.1, 1.74, 26.51], [3.06, 8.23, 25.54], [5.59, 5.43, 25.94], [2.78, 2.29, 26.2], [1.63, 6.55, 26.74], [5.34, 9.57, 26.64], [3.48, 6.39, 37.78], [2.67, 4.99, 37.54], [4.28, 4.99, 37.55], [0.61, 7.14, 37.13], [1.98, 6.46, 36.93], [4.98, 6.46, 36.93], [3.48, 3.87, 36.48], [0.6, 3.13, 36.56], [3.48, 2.17, 36.42], [4.97, 4.9, 35.96], [1.98, 4.9, 35.96], [0.6, 4.2, 35.58], [4.38, 6.44, 35.19], [2.57, 6.44, 35.19], [3.48, 4.86, 34.97], [0.61, 3.38, 34.19], [5.44, 7.12, 33.97], [1.52, 7.11, 33.97], [3.48, 4.06, 33.57], [4.88, 3.35, 33.18], [2.08, 3.33, 33.18], [0.6, 6.11, 32.77], [3.49, 5.22, 32.71], [0.62, 4.32, 32.66], [2.08, 7.09, 32.26], [4.88, 7.1, 32.26], [3.49, 6.38, 31.85], [1.54, 3.33, 31.48], [5.46, 3.33, 31.47], [0.62, 7.07, 31.12], [3.54, 5.59, 30.43], [2.6, 4.03, 30.29], [4.43, 4.04, 30.27], [0.68, 6.37, 29.63], [2.05, 5.5, 29.43], [5.02, 5.55, 29.34], [3.51, 2.99, 29.15], [0.78, 7.28, 28.33], [3.54, 6.47, 28.86], [4.96, 3.9, 28.56], [2.01, 3.91, 28.59], [0.62, 3.22, 28.27], [4.38, 5.27, 27.64], [2.66, 5.33, 27.74], [3.45, 3.76, 27.57], [3.48, 1.09, 37.78], [2.67, 10.29, 37.54], [4.28, 10.29, 37.55], [0.61, 1.85, 37.13], [1.98, 1.17, 36.93], [4.98, 1.17, 36.93], [3.48, 9.17, 36.48], [0.6, 8.43, 36.56], [3.48, 7.46, 36.42], [4.97, 10.19, 35.96], [1.98, 10.19, 35.96], [0.6, 9.5, 35.58], [4.38, 1.15, 35.19], [2.57, 1.15, 35.19], [3.48, 10.15, 34.97], [0.61, 8.67, 34.19], [5.44, 1.82, 33.97], [1.52, 1.82, 33.97], [3.48, 9.35, 33.57], [4.88, 8.64, 33.18], [2.08, 8.63, 33.18], [0.6, 0.82, 32.77], [3.49, 10.51, 32.71], [0.62, 9.62, 32.66], [2.08, 1.8, 32.26], [4.88, 1.81, 32.26], [3.47, 1.1, 31.88], [1.48, 8.61, 31.44], [5.43, 8.58, 31.48], [0.62, 1.76, 31.26], [3.45, 0.25, 30.52], [2.51, 9.29, 30.21], [4.3, 9.25, 30.35], [0.61, 0.91, 29.9], [2.01, 0.27, 29.45], [4.94, 0.22, 29.6], [3.43, 8.28, 28.98], [0.6, 2.06, 29.05], [3.52, 1.27, 29.08], [4.9, 9.3, 28.75], [1.95, 9.38, 28.46], [0.48, 8.79, 28.11], [4.4, 0.23, 27.94], [2.69, 0.39, 27.76], [3.53, 9.41, 27.58]], "relaxed_positions_A": [[0.77, 8.49, 7.02], [5.0, 6.99, 7.23], [0.28, 10.15, 8.78], [2.77, 7.8, 8.44], [5.51, 5.59, 8.9], [2.41, 3.18, 8.71], [4.33, 3.84, 9.83], [1.69, 1.32, 9.98], [1.37, 6.55, 10.23], [4.22, 9.19, 10.23], [2.97, 5.18, 11.58], [0.04, 2.58, 11.51], [2.89, 10.59, 11.53], [0.01, 7.94, 11.54], [1.44, 9.26, 12.8], [4.48, 6.62, 12.98], [4.14, 1.32, 12.98], [1.44, 3.97, 13.15], [5.75, 0.0, 14.41], [2.87, 7.94, 14.41], [5.75, 5.29, 14.41], [2.87, 2.65, 14.41], [4.31, 3.97, 15.68], [1.61, 1.32, 15.85], [1.26, 6.62, 15.85], [4.31, 9.26, 16.02], [2.87, 5.29, 17.29], [5.75, 2.65, 17.29], [2.87, 0.0, 17.29], [5.75, 7.94, 17.29], [1.44, 9.26, 18.55], [4.48, 6.62, 18.72], [4.14, 1.32, 18.72], [1.44, 3.97, 18.9], [5.75, 0.0, 20.16], [2.87, 7.94, 20.16], [5.75, 5.29, 20.16], [2.87, 2.65, 20.16], [4.31, 3.97, 21.42], [1.61, 1.32, 21.6], [1.26, 6.62, 21.6], [4.25, 9.3, 21.76], [2.7, 5.09, 23.12], [5.67, 2.56, 23.02], [2.83, 0.02, 23.07], [-0.03, 7.96, 22.98], [1.25, 9.41, 24.33], [4.45, 6.56, 24.28], [4.09, 1.3, 24.52], [1.19, 3.73, 24.85], [0.05, 1.96, 26.47], [3.06, 8.17, 25.54], [5.6, 5.45, 25.95], [2.8, 2.35, 26.15], [1.65, 6.54, 26.76], [5.42, 9.59, 26.67], [3.55, 6.37, 37.82], [2.74, 4.98, 37.58], [4.35, 4.98, 37.59], [0.67, 7.13, 37.17], [2.04, 6.45, 36.97], [5.05, 6.45, 36.97], [3.55, 3.86, 36.52], [0.67, 3.12, 36.59], [3.55, 2.15, 36.46], [5.04, 4.88, 36.0], [2.05, 4.88, 36.0], [0.67, 4.19, 35.62], [4.45, 6.43, 35.23], [2.64, 6.43, 35.23], [3.54, 4.84, 35.01], [0.67, 3.36, 34.23], [5.5, 7.1, 34.01], [1.59, 7.1, 34.01], [3.55, 4.04, 33.6], [4.95, 3.33, 33.21], [2.15, 3.32, 33.22], [0.67, 6.1, 32.81], [3.56, 5.2, 32.75], [0.68, 4.31, 32.69], [2.15, 7.08, 32.3], [4.95, 7.08, 32.29], [3.55, 6.37, 31.88], [1.59, 3.32, 31.51], [5.51, 3.32, 31.5], [0.67, 7.05, 31.17], [3.59, 5.57, 30.46], [2.67, 4.01, 30.31], [4.5, 4.02, 30.28], [0.73, 6.35, 29.67], [2.11, 5.5, 29.46], [5.07, 5.53, 29.37], [3.56, 2.98, 29.15], [0.81, 7.26, 28.37], [3.6, 6.46, 28.89], [5.01, 3.9, 28.57], [2.06, 3.91, 28.6], [0.67, 3.21, 28.21], [4.42, 5.29, 27.68], [2.7, 5.34, 27.77], [3.51, 3.78, 27.58], [3.55, 1.08, 37.82], [2.74, 10.27, 37.58], [4.35, 10.27, 37.59], [0.67, 1.83, 37.17], [2.04, 1.15, 36.97], [5.05, 1.15, 36.97], [3.55, 9.15, 36.52], [0.67, 8.41, 36.59], [3.55, 7.45, 36.46], [5.04, 10.18, 36.0], [2.05, 10.18, 36.0], [0.67, 9.48, 35.62], [4.45, 1.13, 35.23], [2.64, 1.13, 35.23], [3.54, 10.14, 35.01], [0.67, 8.66, 34.23], [5.5, 1.81, 34.01], [1.59, 1.8, 34.01], [3.55, 9.34, 33.6], [4.95, 8.63, 33.21], [2.15, 8.61, 33.22], [0.67, 0.8, 32.81], [3.56, 10.5, 32.75], [0.68, 9.6, 32.69], [2.15, 1.78, 32.3], [4.95, 1.79, 32.29], [3.54, 1.07, 31.9], [1.57, 8.6, 31.47], [5.49, 8.59, 31.49], [0.69, 1.75, 31.3], [3.54, 0.25, 30.52], [2.58, 9.26, 30.22], [4.39, 9.25, 30.35], [0.68, 0.92, 29.91], [2.08, 0.26, 29.45], [5.02, 0.23, 29.59], [3.51, 8.26, 28.99], [0.67, 2.08, 29.05], [3.58, 1.27, 29.07], [4.97, 9.3, 28.73], [2.03, 9.37, 28.48], [0.57, 8.76, 28.1], [4.46, 0.22, 27.94], [2.76, 0.35, 27.77], [3.59, 9.38, 27.59]], "largest_force_eV_per_A": 0.069}, "notes_on_the_results": {"known_limit": "Against measurements of liquid metals on crystals with a gap, this method's works of separation did worse than predicting no change. They are those of ideal, clean faces, and can be many times the measured ones, above all on diamond, SiC and nitrides. Our DFT code often warns that a k-mesh, which is shifted off Γ, lacks the crystal's symmetry. For 107 bulk crystals with that warning, the HSE06 gaps were within 0.1 eV of VASP's. Its effect on the slabs is untested. ", "warnings": ["The slab of MgGeP₂ carries a field, by which its levels are put 0.15 eV higher at the interface than in its middle. The values are less sure for that.", "Alone, the slab of MgGeP₂ has states deep in its gap, as a face that isn't fully reconstructed does. Its bare levels, the dipole and the work may therefore be far from a real surface's, and so may the line-up where the crystals hardly bond.", "The joined cell has rearranged, moving an atom of Mg in MgGeP₂ by 2.0 Å, and another search could end elsewhere."]}, "run_times": ["structure search with the learned potential PET-MAD and D3 (146 atoms): 556 s on 16 vCPUs (Intel Xeon).", "r²SCAN+rVV10 potentials and edges of a bulk crystal in our DFT code (8 atoms): 5 s on 16 vCPUs (AMD EPYC).", "HSE06 band edges of a bulk crystal in our DFT code (8 atoms): 10 s on 16 vCPUs (AMD EPYC).", "r²SCAN+rVV10 relaxation of a slab in our DFT code, 7 runs (56 to 146 atoms): 66 to 1,374 s each on 16 vCPUs (Intel Xeon).", "r²SCAN+rVV10 single point of a slab in our DFT code, 7 runs (56 to 146 atoms): 50 to 318 s each on 16 vCPUs (Intel Xeon)."]}